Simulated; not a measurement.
{"property": "capture of carriers at a defect's level", "host": "anatase TiO₂", "formula": "TiO2", "space_group": "I4_1/amd", "defect": "Mg on a site of Ti", "symbol": "Mg_Ti", "level": "(0/-1)", "method": "Every value is calculated by DFT, and not measured, in a plane-wave PAW program. The cell has 162 sites, on r²SCAN's lattice. Each charge's start came from a search of many sites, shapes and spins in r²SCAN and HSE06, on an earlier build. HSE06 relaxed those starts. To find two states that a downhill path joins, one charge's structure is then given the other charge and relaxed. There is no spin–orbit coupling, dispersion term, vibrational entropy or narrowing of the gap by vibrations.", "no_result_in_HSE06": "When the lowest Mg_Ti(0) was given an electron, a carrier stayed spread over the cell as it relaxed. When the lowest Mg_Ti(-1) was given a hole, it relaxed to a state 2.07 eV above the lowest Mg_Ti(0). No two localised states with their level in the gap were obtained. So it has no curves, which doesn't show that the real defect lacks this level.", "run_times": ["HSE06 relaxation and search for lower electronic states in the DFT code, 4 runs (162 atoms): 27 to 75 s each on one H100."]}